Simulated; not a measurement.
{"property": "nucleation of a metal on a surface: a small cluster, flat against heaped", "metal": "Al", "atoms": 3, "substrate": "a free monolayer of MoS₂, with one top S in 16 missing", "series": ["Al clusters on a free monolayer of MoS₂, with one top S in 16 missing, by the number of atoms", "Clusters of 3 atoms on a free monolayer of MoS₂, with one top S in 16 missing, by the metal", "Clusters of 3 Al atoms, by the substrate"], "slab": "The sheet has the bulk crystal's lattice, and one atom is held so that it can't drift. Its cell has 47 atoms.", "method": "Plane-wave PAW DFT, with a dipole correction, a 2×2 k-mesh and 0.03 eV of Gaussian smearing, from which the energies are extrapolated to none. r²SCAN+rVV10 (cutoff 450 eV) chose the structures. PBEsol (420 eV) and rev-vdW-DF2 (420 eV) relaxed those again wherever they give a value, with no wider search. All are on r²SCAN+rVV10's lattice. In the DFT code each final energy had a search for lower electronic states with collinear spins, which doesn't try every magnetic order. There is no spin–orbit, zero-point or thermal term, and no vibrations were calculated. The free atom is in each method's lowest state, which needn't be the real atom's.", "search": "The learned potentials PET-MAD-S v1.6.0 and PET-OMat-S v1.0.0 (with D3) and a third one relaxed 370 random, grown and altered starts, and any that split or came within 4.3 Å of its periodic image was dropped. r²SCAN+rVV10 at 450 eV on a 1×1 k-mesh shifted off Γ began to relax 13 of their low structures, and went on with 4, of which 2 had the full settings. A potential also chose some of the relaxations' steps, but every structure here ends on DFT's own forces (at most 0.06 eV/Å, or 0.08 in the other relaxed methods).", "definitions": "A cluster is heaped if an atom sits on top of others, or stands over 1.2 Å above one and clearly further from the slab, so an upright one counts. Any other is called flat, and can be tilted, puckered or even three-dimensional. Either may be a saddle. One under which a bond of the slab has parted counts apart, as reacted. Reactions, alloying and defects weren't searched for. But for their difference, the energies are of the lower of flat and heaped, and a positive binding is a gain.", "known_errors": "This method missed our own marks against measurements. In r²SCAN+rVV10, dimers' binding on metals had a median error of 47% (0.09 eV; always guessing the measured median gives 34%), too strong in 6 of 14, with the right sign in 10 of 11 changes over 0.1 eV. Lone atoms' binding, nearly all on metals, had a median error of 26% (0.53 eV; always guessing the measured median gives 15%), too strong in 21 of 26, with the right sign in 48 of 62 changes over 0.1 eV. Whether the flat cluster of six is the lower gave the observed wetting in 50 of 59 pairs, and wrongly said 'wets' in 9 and 'does not wet' in 0, while guessing that metals alone are wetted gets 50. No nitride, silica or passivated face was among these. A search of twice the effort from another seed, on 25 random pairs of this sort, ended over 0.1 eV lower for 8 of 129 structures and as much higher for 1 (by at most 1.2 eV, or 11% of that one's binding against free atoms). It found 6 forms that the first hadn't, and missed 3. With a denser mesh (and a metal one layer thicker) or a wider sheet, the binding per atom of 12 clusters of four against free atoms moved by at most 0.09 eV (2%). Heaped less flat moved by at most 0.11 eV (10% of its mean size), but for one case whose new search missed the lowest heap, by 2.0 eV.", "doubts": ["The lone adatom sits in the cell's one vacancy, so a binding against lone adatoms or smaller clusters sets one cluster on one vacancy against parts that each have their own. It's far weaker than the binding of an atom that arrives over the perfect sheet, and a negative value doesn't mean that the atoms repel.", "Some of these results are doubtful; see the notes after them."], "note": "Its flat form's atoms differ in height by 1.4 Å, so that form isn't a level layer.", "energies_eV": {"binding per atom, against lone adatoms": {"r²SCAN+rVV10": 0.0, "PBEsol": 0.17, "rev-vdW-DF2": 0.2}, "binding of the last atom, against a lone adatom": {"r²SCAN+rVV10": -0.27, "PBEsol": -0.09, "rev-vdW-DF2": 0.05}, "energy per atom over the bulk metal": {"r²SCAN+rVV10": 0.76, "PBEsol": 0.68, "rev-vdW-DF2": 0.56}, "binding per atom, against free atoms": {"r²SCAN+rVV10": 2.98, "PBEsol": 3.13, "rev-vdW-DF2": 2.78}}, "agreement_on_the_sign": {"binding per atom, against lone adatoms": "too close to tell, as a value is within 0.04 eV of zero"}, "changes_of_form": ["In PBEsol the heaped cluster became flat.", "In rev-vdW-DF2 the heaped cluster became flat."], "structures_in_r²SCAN+rVV10": {"surface_cell_ang": [[12.69, 0.0], [-6.35, 10.99]], "flat": {"shape": "planar", "raised_atoms": 0, "distances_between_neighbours_ang": [2.63, 2.63], "each_atom's_nearest_in_the_slab_ang": ["S 2.43, S 2.45", "Mo 2.56, Mo 2.69, Mo 2.69", "S 2.43, S 2.45"], "heights_over_the_clean_slab's_highest_atom_but_H_ang": [1.65, 0.24, 1.65], "largest_move_of_a_slab_atom_but_H_ang": 0.17, "bader_charge_e": 2.52, "atoms'_Hirshfeld_moments_muB": [0.2, 0.2, 0.2], "moment_of_the_cell_muB": 1.0, "highest_filled_and_lowest_empty_level_on_the_mesh_from_the_vacuum_eV": [-4.73, -4.29], "binding_within_the_cluster_lifted_off_and_frozen_eV": 3.76, "binding_of_that_frozen_cluster_to_the_slab_eV": 5.17, "distance_to_its_periodic_image_ang": 9.0, "atoms_from_its_middle_ang": ["Al 1.86 0.40 0.47", "Al 0.00 -0.80 -0.94", "Al -1.86 0.40 0.47"], "nearest_slab_atoms_ang": ["S 3.23 -0.61 -1.26", "S -3.23 -0.61 -1.26", "S -1.61 2.17 -1.21", "S 1.61 2.17 -1.21", "Mo 0.00 -2.49 -2.87", "Mo -1.61 0.33 -2.77", "Mo 1.61 0.33 -2.77", "S 1.57 -3.34 -1.26", "S -1.57 -3.34 -1.26", "S 0.00 -0.58 -4.29"]}, "heaped": {"shape": "planar", "raised_atoms": 1, "distances_between_neighbours_ang": [2.69, 2.7, 2.97], "each_atom's_nearest_in_the_slab_ang": ["S 3.44", "S 2.45, S 2.46, S 2.56", "S 2.42, S 2.48, S 2.50"], "heights_over_the_clean_slab's_highest_atom_but_H_ang": [3.06, 1.6, 1.6], "largest_move_of_a_slab_atom_but_H_ang": 0.14, "bader_charge_e": 2.28, "atoms'_Hirshfeld_moments_muB": [0.2, 0.2, 0.2], "moment_of_the_cell_muB": 3.0, "highest_filled_and_lowest_empty_level_on_the_mesh_from_the_vacuum_eV": [-4.44, -3.98], "binding_within_the_cluster_lifted_off_and_frozen_eV": 3.95, "binding_of_that_frozen_cluster_to_the_slab_eV": 2.49, "distance_to_its_periodic_image_ang": 9.7, "atoms_from_its_middle_ang": ["Al -0.01 1.14 0.97", "Al -1.48 -0.58 -0.49", "Al 1.49 -0.56 -0.49"], "nearest_slab_atoms_ang": ["S 1.53 1.25 -2.10", "S -1.66 1.27 -2.07", "S -0.01 -1.69 -2.11", "S 3.08 -1.60 -2.11", "S -3.24 -1.54 -2.08", "Mo -1.64 -0.60 -3.65", "Mo 1.53 -0.61 -3.69"]}}, "lone_adatom": {"binding_against_the_free_atom_eV": {"r²SCAN+rVV10": 2.98, "PBEsol": 2.96, "rev-vdW-DF2": 2.58}, "in_r²SCAN+rVV10": {"each_atom's_nearest_in_the_slab_ang": ["Mo 2.75, Mo 2.75, Mo 2.75, S 3.15, S 3.15, S 3.15"], "heights_over_the_clean_slab's_highest_atom_but_H_ang": [0.41], "largest_move_of_a_slab_atom_but_H_ang": 0.1, "bader_charge_e": 0.8, "atoms'_Hirshfeld_moments_muB": [0.8], "moment_of_the_cell_muB": 3.0, "highest_filled_and_lowest_empty_level_on_the_mesh_from_the_vacuum_eV": [-5.73, -4.92]}}, "free_atom's_unpaired_electrons": {"r²SCAN+rVV10": 1.0, "PBEsol": 1.0, "rev-vdW-DF2": 1.0, "HSE06+D3(BJ)": 1.0}, "bulk_metal_cohesive_energy_eV": {"r²SCAN+rVV10": 3.74, "PBEsol": 3.81, "rev-vdW-DF2": 3.35}, "clean_slab_in_r²SCAN+rVV10": {"band_edges_from_the_vacuum_on_a_3x3_mesh_through_Gamma_eV": [-6.02, -4.85]}, "other_runs": "Those of the lone adatom, the clean slab and the other references are in this pair's record of two atoms, and each smaller cluster's in its own.", "notes_on_the_results": {"doubts": ["Only the flat cluster has an atom in the vacancy, so heaped less flat is largely the vacancy's binding, and not a preference of shape.", "With 3 Al, a heaped structure that was about 1.9 eV lower on the rough settings didn't keep that form as it was relaxed further. So the heaped one that is left lies high, and the energies that would rest on it are left out."]}, "run_times": ["relaxations with a learned potential, and not DFT, 4 runs (50 atoms): 1 to 11 s each on one shared H100.", "search for a cluster's structures on the learned potential PET-MAD-S v1.6.0 (50 atoms): 208 s on 8 vCPUs (AMD EPYC).", "search for a cluster's structures on the learned potential PET-OMat-S v1.0.0 (50 atoms): 179 s on 8 vCPUs (AMD EPYC).", "r²SCAN+rVV10 points of a first look at a cluster, in the DFT code, 4 runs (50 atoms): 60 to 190 s each on 8 vCPUs (AMD EPYC, Intel Xeon).", "r²SCAN+rVV10 points of a first look at a cluster (first steps chosen on PET-MAD-S v1.6.0, corrected to them), in the DFT code, 4 runs (50 atoms): 61 to 136 s each on 8 vCPUs (AMD EPYC, AMD EPYC 9755, Intel Xeon).", "r²SCAN+rVV10 points of a first look at a cluster (first steps chosen on PET-OMat-S v1.0.0, corrected to them), in the DFT code, 5 runs (50 atoms): 110 to 280 s each on 8 vCPUs (AMD EPYC, Intel Xeon).", "r²SCAN+rVV10 points that relax a cluster (first steps chosen on PET-OMat-S v1.0.0, corrected to them), in the DFT code, 2 runs (50 atoms): 32 to 120 s each on 8 vCPUs (AMD EPYC, Intel Xeon).", "r²SCAN+rVV10 points that relax a cluster (first steps chosen on PET-MAD-S v1.6.0, corrected to them), in the DFT code, 2 runs (50 atoms): 134 to 383 s each on 8 vCPUs (AMD EPYC).", "r²SCAN+rVV10 points that relax a cluster, with the search for lower states (first steps chosen on PET-OMat-S v1.0.0, corrected to them), in the DFT code, 2 runs (50 atoms): 264 to 680 s each on 16 vCPUs (Intel Xeon).", "PBEsol points that relax a cluster, with the search for lower states (first steps chosen on PET-OMat-S v1.0.0, corrected to them), in the DFT code, 2 runs (50 atoms): 215 to 419 s each on 16 vCPUs (AMD EPYC 9755, Intel Xeon).", "rev-vdW-DF2 points that relax a cluster, with the search for lower states (first steps chosen on PET-OMat-S v1.0.0, corrected to them), in the DFT code, 2 runs (50 atoms): 182 to 295 s each on 16 vCPUs (AMD EPYC, Intel Xeon).", "r²SCAN+rVV10 single points of a cluster lifted off its slab, with the search for lower states, in the DFT code, 2 runs (3 atoms): 85 to 399 s each on 8 vCPUs (AMD EPYC 9755)."]}